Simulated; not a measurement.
{"subject": "Diffusion of Ti along the (11-21)[1-100] symmetric tilt boundary of Ru (hcp)", "series": ["Solutes and the host's own atoms diffusing along the (11-21)[1-100] symmetric tilt boundary of Ru (hcp), in which the moving element changes", "Diffusion of Ti along grain boundaries of Ru (hcp), in which the boundary changes", "Diffusion of Ti along the (11-21)[1-100] symmetric tilt boundary of metals, in which the host changes"], "method": "Plane-wave PAW r²SCAN, at a cutoff of 450 eV, with no spin–orbit coupling, zero-point energy, tunnelling or entropy. The periodic cell has 160 sites and one defect, 9.4 Å from its images. Its size is fixed, as are the atoms at its second boundary, 12.9 Å away. The perfect crystal's cell has 96 sites, and meshes that are about as dense. A learned potential proposed the defect's forms and the hops between them, some of several atoms at once, within about 4.5 Å of the boundary. An optimiser of ours then relaxed on r²SCAN's forces the forms that might be lowest, and the forms and saddles of the lowest routes, aiming at 0.03 eV/Å, on 5 k-points and with a Gaussian smearing of 0.25 eV. Those runs had no spin. It passed by those of the host's hops that the potential, corrected by the case's DFT results, put about 0.3 eV or more under their route's top. Hops in which atoms pass from site to site in a ring round the cell were left out. Each relaxed hop was traced from end to end, in steps that move no atom by more than about 1 Å, so a short one may have no points but its ends and its top. No frequencies were calculated. Each energy is a single point on 29 k-points, with a search for lower electronic states, extrapolated from a smearing of 0.15 eV. There the program solves a few k-points and interpolates to the rest, and the search's trials take a coarser mesh. The other methods are such single points on r²SCAN's deciding structures, on 29 k-points, scaled to their own volume of Ru: PBEsol (360 eV, lengths × 0.9954) and RPBE (360 eV, lengths × 1.0116). Lengths, charges and moments are r²SCAN's. A route is a chain of hops that carries Ti on without end, at least partly along the named direction, and its migration barrier is its highest point over that defect's lowest form. A guest and its vacancy or extra atom travel together, within about half the cell's width, so routes on which they part are left out. Each activation energy counts from the lowest state in its own cell, so where the boundary binds the mover it can have a higher one than the crystal and still carry more. An activation energy adds the cost of forming that defect from the lowest state of Ti in the same cell, with the host's atoms taken from or given to the perfect crystal.", "known_errors": "In random cases without a gap, a second search, twice as hard and on another potential, changed the easiest direction's value by 0.03 eV on average (2% of the mean value), and by over 0.1 eV in 4 of 32, and the other direction's by 0.02 eV on average (1% of the mean value), and by over 0.1 eV in 3 of 32. In tests, mostly of metals' grain boundaries, a new search in a cell of about twice the area changed the easiest direction's value by 0.15 eV on average (8% of the mean value), and by over 0.1 eV in 7 of 12, and the other direction's by 0.13 eV on average (6% of the mean value), and by over 0.1 eV in 3 of 11. One ordered boundary or interface at 0 K isn't a real one, which is more disordered and has many routes.", "lab_check": "This sort missed its lab check, of activation energies in metals. Differences between guests in one metal were off by 0.41 eV, or 148% of their measured size. Differences between metals' self-diffusion were off by 0.50 eV, or 54% of their measured size. Most guests' measurements are of the triple product, which includes segregation, and were compared with the route's top over the guest in the perfect crystal. The median of three of our higher-energy boundaries stood for a polycrystal. Each was taken in its easiest direction, though a real polycrystal needs the harder ones too.", "clean_boundary": {"method": "r²SCAN", "crystal": "hcp", "disorientation_deg": 35.21, "energy_J_m2": 0.995, "excess_volume_A": 0.05, "work_of_separation_J_m2": 6.13, "roomiest_hole_radius_A": 1.89, "roomiest_hole_radius_in_the_bulk_A": 1.89, "repeat_in_coincidence_cells": 1, "found_by": "A search of 2,897 trials on interatomic potentials, ranked by the learned PET-MAD, varied the grains' slide, the boundary's number of atoms and its repeat, at the crystal's composition. r²SCAN relaxed the lowest candidates, and this is the lowest of those that ended soundly, or the simplest that ties with it."}, "in_the_perfect_crystal": [{"defect": "Ti on a site", "searched": {"PET-MAD": {"starts": 5, "forms": 1}, "r²SCAN": {"forms": 1}}, "forms": [{"form": "A", "Ti": {"neighbours_A": {"Ru": [2.66, 2.66, 2.66, 2.66, 2.66, 2.66, 2.72, 2.73, 2.73, 2.73, 2.73, 2.73]}, "next_atom_beyond_those_A": 3.77, "Voronoi_volume_A3": 13.8, "from_the_nearest_Ru_site_A": 0.0, "Bader_charge_e": 1.45}, "over_the_lowest_form_eV": {"r²SCAN": 0.0}}], "lowest_form_over_the_lowest_state_of_Ti_here_eV": {"r²SCAN": 0.0, "PBEsol": 0.0, "RPBE": 0.0}}, {"defect": "Ti in place of Ru, with one Ru vacancy", "searched": {"PET-MAD": {"starts": 40, "forms": 15, "paths": 51}, "r²SCAN": {"forms": 9, "paths": 2, "further_tops_looked_at": 6}}, "forms": [{"form": "A", "Ti": {"neighbours_A": {"Ru": [2.61, 2.61, 2.65, 2.65, 2.72, 2.72, 2.72, 2.75, 2.75, 2.78, 2.78]}, "next_atom_beyond_those_A": 3.67, "Voronoi_volume_A3": 15.2, "from_the_nearest_Ru_site_A": 0.13, "Bader_charge_e": 1.45}, "emptiest_Ru_site_before_it_was_emptied": {"neighbours_A": {"Ru": [2.64, 2.64, 2.64, 2.64, 2.64, 2.64, 2.7, 2.7, 2.7, 2.7, 2.7, 2.7]}, "next_atom_beyond_those_A": 3.78, "Voronoi_volume_A3": 13.5}, "nearest_atom_to_that_site_now_A": 2.51, "Ti_to_that_A": 2.51, "over_the_lowest_form_eV": {"r²SCAN": 0.0}}, {"form": "B", "Ti": {"neighbours_A": {"Ru": [2.62, 2.62, 2.65, 2.67, 2.67, 2.7, 2.71, 2.71, 2.76, 2.8, 2.87]}, "next_atom_beyond_those_A": 3.66, "Voronoi_volume_A3": 15.2, "from_the_nearest_Ru_site_A": 0.13, "Bader_charge_e": 1.44}, "emptiest_Ru_site_before_it_was_emptied": {"neighbours_A": {"Ru": [2.64, 2.64, 2.64, 2.64, 2.64, 2.64, 2.7, 2.7, 2.7, 2.7, 2.7, 2.7]}, "next_atom_beyond_those_A": 3.78, "Voronoi_volume_A3": 13.5}, "nearest_atom_to_that_site_now_A": 2.58, "Ti_to_that_A": 2.58, "over_the_lowest_form_eV": {"r²SCAN": 0.07}}, {"form": "C", "Ti": {"neighbours_A": {"Ru": [2.66, 2.66, 2.66, 2.66, 2.67, 2.67, 2.72, 2.72, 2.72, 2.72, 2.72, 2.73]}, "next_atom_beyond_those_A": 3.77, "Voronoi_volume_A3": 13.8, "from_the_nearest_Ru_site_A": 0.0, "Bader_charge_e": 1.46}, "emptiest_Ru_site_before_it_was_emptied": {"neighbours_A": {"Ru": [2.64, 2.64, 2.64, 2.64, 2.64, 2.64, 2.7, 2.7, 2.7, 2.7, 2.7, 2.7]}, "next_atom_beyond_those_A": 3.78, "Voronoi_volume_A3": 13.5}, "nearest_atom_to_that_site_now_A": 2.6, "Ti_to_that_A": 6.58, "over_the_lowest_form_eV": {"r²SCAN": 0.07}}, {"form": "D", "Ti": {"neighbours_A": {"Ru": [2.66, 2.66, 2.66, 2.66, 2.66, 2.66, 2.71, 2.71, 2.72, 2.72, 2.74, 2.74]}, "next_atom_beyond_those_A": 3.77, "Voronoi_volume_A3": 13.8, "from_the_nearest_Ru_site_A": 0.01, "Bader_charge_e": 1.45}, "emptiest_Ru_site_before_it_was_emptied": {"neighbours_A": {"Ru": [2.64, 2.64, 2.64, 2.64, 2.64, 2.64, 2.7, 2.7, 2.7, 2.7, 2.7, 2.7]}, "next_atom_beyond_those_A": 3.78, "Voronoi_volume_A3": 13.5}, "nearest_atom_to_that_site_now_A": 2.61, "Ti_to_that_A": 4.69, "over_the_lowest_form_eV": {"r²SCAN": 0.08}}], "lowest_form_over_the_lowest_state_of_Ti_here_eV": {"r²SCAN": 2.77, "PBEsol": 2.97, "RPBE": 2.6}, "main_hops": [{"hop": 1, "between_forms": ["A", "A"], "atoms_that_move_A": [["Ti", 2.38]], "Ti_at_the_top": {"neighbours_A": {"Ru": [2.43, 2.44, 2.44, 2.44]}, "next_atom_beyond_those_A": 2.99, "Voronoi_volume_A3": 17.2, "Bader_charge_e": 1.43}, "top_over_its_two_ends_eV": {"r²SCAN": [0.69, 0.69]}, "top_over_the_lowest_form_eV": {"r²SCAN": 0.69}}, {"hop": 2, "between_forms": ["A", "B"], "atoms_that_move_A": [["Ru", 2.65]], "Ru_at_the_top": {"neighbours_A": {"Ti": [2.38], "Ru": [2.44, 2.48, 2.5]}, "next_atom_beyond_those_A": 2.92, "Voronoi_volume_A3": 17.2, "Bader_charge_e": -0.14}, "top_over_its_two_ends_eV": {"r²SCAN": [2.29, 2.22]}, "top_over_the_lowest_form_eV": {"r²SCAN": 2.29}}], "lowest_route_in_any_direction": {"hops_in_a_repeat": 6, "repeat_A": 4.26, "highest_hop": 2, "migration_barrier_eV": {"r²SCAN": 2.29, "PBEsol": 2.35, "RPBE": 2.13}}}, {"defect": "Ti as an interstitial, or on a site beside an interstitial Ru atom", "not_calculated": "The learned potential put this defect's forms, and any routes that it found, over 1 eV above another's."}], "at_the_boundary": [{"defect": "Ti on a site", "searched": {"PET-MAD": {"starts": 23, "forms": 7}, "r²SCAN": {"forms": 4}}, "forms": [{"form": "A", "Ti": {"height_A": 1.31, "neighbours_A": {"Ru": [2.55, 2.56, 2.57, 2.66, 2.67, 2.68, 2.7, 2.73, 2.76, 2.77, 2.93, 3.12, 3.32]}, "next_atom_beyond_those_A": 3.73, "Voronoi_volume_A3": 14.0, "from_the_nearest_Ru_site_A": 0.05, "Bader_charge_e": 1.45}, "over_the_lowest_form_eV": {"r²SCAN": 0.0}}, {"form": "B", "Ti": {"height_A": 0.67, "neighbours_A": {"Ru": [2.52, 2.57, 2.59, 2.64, 2.67, 2.68, 2.72, 2.72, 2.74, 2.83, 2.96, 3.07]}, "next_atom_beyond_those_A": 3.34, "Voronoi_volume_A3": 14.0, "from_the_nearest_Ru_site_A": 0.07, "Bader_charge_e": 1.44}, "over_the_lowest_form_eV": {"r²SCAN": 0.02}}], "lowest_form_over_the_lowest_state_of_Ti_here_eV": {"r²SCAN": 0.0, "PBEsol": 0.0, "RPBE": 0.0}}, {"defect": "Ti in place of Ru, with one Ru vacancy", "searched": {"PET-MAD": {"starts": 267, "forms": 244, "paths": 874}, "r²SCAN": {"forms": 34, "paths": 28, "further_tops_looked_at": 12}}, "forms": [{"form": "A", "Ti": {"height_A": 0.68, "neighbours_A": {"Ru": [2.51, 2.58, 2.6, 2.6, 2.68, 2.7, 2.7, 2.72, 2.77, 2.84, 2.98, 3.1]}, "next_atom_beyond_those_A": 3.33, "Voronoi_volume_A3": 14.1, "from_the_nearest_Ru_site_A": 0.07, "Bader_charge_e": 1.45}, "emptiest_Ru_site_before_it_was_emptied": {"height_A": 0.72, "neighbours_A": {"Ru": [2.52, 2.57, 2.61, 2.64, 2.65, 2.65, 2.66, 2.67, 2.7, 2.72, 2.99, 3.11]}, "next_atom_beyond_those_A": 3.41, "Voronoi_volume_A3": 13.7}, "nearest_atom_to_that_site_now_A": 2.34, "Ti_to_that_A": 5.04, "over_the_lowest_form_eV": {"r²SCAN": 0.0}}, {"form": "B", "Ti": {"height_A": 1.23, "neighbours_A": {"Ru": [2.54, 2.59, 2.6, 2.64, 2.71, 2.73, 2.79, 2.86, 2.89, 2.96, 2.97]}, "next_atom_beyond_those_A": 3.47, "Voronoi_volume_A3": 16.0, "from_the_nearest_Ru_site_A": 0.32, "Bader_charge_e": 1.46}, "emptiest_Ru_site_before_it_was_emptied": {"height_A": 0.72, "neighbours_A": {"Ru": [2.52, 2.57, 2.61, 2.64, 2.65, 2.65, 2.66, 2.67, 2.7, 2.72, 2.99, 3.11]}, "next_atom_beyond_those_A": 3.41, "Voronoi_volume_A3": 13.7}, "nearest_atom_to_that_site_now_A": 2.26, "Ti_to_that_A": 2.26, "over_the_lowest_form_eV": {"r²SCAN": 0.02}}, {"form": "C", "Ti": {"height_A": 0.64, "neighbours_A": {"Ru": [2.49, 2.55, 2.6, 2.65, 2.65, 2.68, 2.76, 2.77, 2.81, 2.83, 2.97, 3.05]}, "next_atom_beyond_those_A": 3.3, "Voronoi_volume_A3": 14.1, "from_the_nearest_Ru_site_A": 0.09, "Bader_charge_e": 1.45}, "emptiest_Ru_site_before_it_was_emptied": {"height_A": 0.72, "neighbours_A": {"Ru": [2.52, 2.57, 2.61, 2.64, 2.65, 2.65, 2.66, 2.67, 2.7, 2.72, 2.99, 3.11]}, "next_atom_beyond_those_A": 3.41, "Voronoi_volume_A3": 13.7}, "nearest_atom_to_that_site_now_A": 2.39, "Ti_to_that_A": 5.04, "over_the_lowest_form_eV": {"r²SCAN": 0.07}}, {"form": "D", "Ti": {"height_A": 1.38, "neighbours_A": {"Ru": [2.53, 2.54, 2.68, 2.68, 2.68, 2.72, 2.8, 2.82, 2.91, 2.98, 3.08]}, "next_atom_beyond_those_A": 3.47, "Voronoi_volume_A3": 16.2, "from_the_nearest_Ru_site_A": 0.49, "Bader_charge_e": 1.45}, "emptiest_Ru_site_before_it_was_emptied": {"height_A": 1.94, "neighbours_A": {"Ru": [2.58, 2.62, 2.65, 2.65, 2.66, 2.67, 2.68, 2.7, 2.72, 2.72, 2.74, 2.78]}, "next_atom_beyond_those_A": 3.63, "Voronoi_volume_A3": 13.6}, "nearest_atom_to_that_site_now_A": 2.1, "Ti_to_that_A": 2.1, "over_the_lowest_form_eV": {"r²SCAN": 0.18}}, {"form": "E", "Ti": {"height_A": 1.3, "neighbours_A": {"Ru": [2.52, 2.58, 2.6, 2.65, 2.65, 2.69, 2.73, 2.73, 2.76, 2.78, 2.95, 3.09]}, "next_atom_beyond_those_A": 3.33, "Voronoi_volume_A3": 14.0, "from_the_nearest_Ru_site_A": 0.06, "Bader_charge_e": 1.44}, "emptiest_Ru_site_before_it_was_emptied": {"height_A": 0.72, "neighbours_A": {"Ru": [2.52, 2.57, 2.61, 2.64, 2.65, 2.65, 2.66, 2.67, 2.7, 2.72, 2.99, 3.11]}, "next_atom_beyond_those_A": 3.41, "Voronoi_volume_A3": 13.7}, "nearest_atom_to_that_site_now_A": 2.38, "Ti_to_that_A": 4.53, "over_the_lowest_form_eV": {"r²SCAN": 0.19}}, {"form": "F", "Ti": {"height_A": 0.02, "neighbours_A": {"Ru": [2.51, 2.56, 2.58, 2.68, 2.68, 2.71, 2.74, 2.77, 2.77, 2.91, 2.98]}, "next_atom_beyond_those_A": 3.46, "Voronoi_volume_A3": 15.0, "from_the_nearest_Ru_site_A": 0.14, "Bader_charge_e": 1.44}, "emptiest_Ru_site_before_it_was_emptied": {"height_A": 0.72, "neighbours_A": {"Ru": [2.52, 2.57, 2.61, 2.64, 2.65, 2.65, 2.66, 2.67, 2.7, 2.72, 2.99, 3.11]}, "next_atom_beyond_those_A": 3.41, "Voronoi_volume_A3": 13.7}, "nearest_atom_to_that_site_now_A": 2.47, "Ti_to_that_A": 2.52, "over_the_lowest_form_eV": {"r²SCAN": 0.28}}, {"form": "G", "Ti": {"height_A": 1.31, "neighbours_A": {"Ru": [2.53, 2.54, 2.57, 2.62, 2.65, 2.66, 2.73, 2.73, 2.8, 2.8, 2.95, 3.14, 3.26]}, "next_atom_beyond_those_A": 3.7, "Voronoi_volume_A3": 14.0, "from_the_nearest_Ru_site_A": 0.1, "Bader_charge_e": 1.44}, "emptiest_Ru_site_before_it_was_emptied": {"height_A": 0.0, "neighbours_A": {"Ru": [2.58, 2.58, 2.61, 2.61, 2.65, 2.65, 2.71, 2.71, 2.78, 2.78, 2.85, 2.85]}, "next_atom_beyond_those_A": 3.63, "Voronoi_volume_A3": 13.7}, "nearest_atom_to_that_site_now_A": 2.36, "Ti_to_that_A": 4.46, "over_the_lowest_form_eV": {"r²SCAN": 0.29}}, {"form": "H", "Ti": {"height_A": 0.63, "neighbours_A": {"Ru": [2.48, 2.54, 2.61, 2.68, 2.68, 2.73, 2.8, 2.81, 2.84, 2.9, 2.97]}, "next_atom_beyond_those_A": 3.44, "Voronoi_volume_A3": 15.4, "from_the_nearest_Ru_site_A": 0.19, "Bader_charge_e": 1.44}, "emptiest_Ru_site_before_it_was_emptied": {"height_A": 0.0, "neighbours_A": {"Ru": [2.58, 2.58, 2.61, 2.61, 2.65, 2.65, 2.71, 2.71, 2.78, 2.78, 2.85, 2.85]}, "next_atom_beyond_those_A": 3.63, "Voronoi_volume_A3": 13.7}, "nearest_atom_to_that_site_now_A": 2.4, "Ti_to_that_A": 2.47, "over_the_lowest_form_eV": {"r²SCAN": 0.35}}, {"form": "I", "Ti": {"height_A": 1.28, "neighbours_A": {"Ru": [2.56, 2.57, 2.57, 2.62, 2.66, 2.7, 2.71, 2.74, 2.76, 2.78, 2.88, 3.27]}, "next_atom_beyond_those_A": 3.75, "Voronoi_volume_A3": 14.2, "from_the_nearest_Ru_site_A": 0.09, "Bader_charge_e": 1.43}, "emptiest_Ru_site_before_it_was_emptied": {"height_A": 0.72, "neighbours_A": {"Ru": [2.52, 2.57, 2.61, 2.64, 2.65, 2.65, 2.66, 2.67, 2.7, 2.72, 2.99, 3.11]}, "next_atom_beyond_those_A": 3.41, "Voronoi_volume_A3": 13.7}, "nearest_atom_to_that_site_now_A": 2.38, "Ti_to_that_A": 3.13, "over_the_lowest_form_eV": {"r²SCAN": 0.38}}], "lowest_form_over_the_lowest_state_of_Ti_here_eV": {"r²SCAN": 1.72, "PBEsol": 1.92, "RPBE": 1.64}, "main_hops": [{"hop": 1, "between_forms": ["F", "H"], "atoms_that_move_A": [["Ti", 2.35]], "Ti_at_the_top": {"height_A": 0.29, "neighbours_A": {"Ru": [2.36, 2.45, 2.47, 2.48]}, "next_atom_beyond_those_A": 2.87, "Voronoi_volume_A3": 17.0, "Bader_charge_e": 1.43}, "top_over_its_two_ends_eV": {"r²SCAN": [0.71, 0.64]}, "top_over_the_lowest_form_eV": {"r²SCAN": 0.99}}, {"hop": 2, "between_forms": ["G", "B"], "atoms_that_move_A": [["Ru", 2.43]], "Ru_at_the_top": {"height_A": 0.29, "neighbours_A": {"Ru": [2.37, 2.48, 2.54, 2.59, 2.75, 2.91, 2.96, 3.02]}, "next_atom_beyond_those_A": 3.09, "Voronoi_volume_A3": 16.7, "Bader_charge_e": 0.0}, "top_over_its_two_ends_eV": {"r²SCAN": [1.14, 1.41]}, "top_over_the_lowest_form_eV": {"r²SCAN": 1.42}}, {"hop": 3, "between_forms": ["one that isn't listed", "one that isn't listed"], "atoms_that_move_A": [["Ru", 2.32]], "Ru_at_the_top": {"height_A": 0.67, "neighbours_A": {"Ru": [2.53, 2.53, 2.57, 2.6, 2.77, 2.87, 2.89, 2.92, 3.14]}, "next_atom_beyond_those_A": 3.17, "Voronoi_volume_A3": 17.2, "Bader_charge_e": 0.07}, "top_over_the_lowest_form_eV": {"r²SCAN": 1.5}}, {"hop": 4, "between_forms": ["one that isn't listed", "one that isn't listed"], "atoms_that_move_A": [["Ru", 2.28]], "Ru_at_the_top": {"height_A": 1.52, "neighbours_A": {"Ru": [2.5, 2.51, 2.63, 2.64], "Ti": [2.51]}, "next_atom_beyond_those_A": 3.03, "Voronoi_volume_A3": 16.9, "Bader_charge_e": -0.14}, "top_over_the_lowest_form_eV": {"r²SCAN": 1.53}}, {"hop": 5, "between_forms": ["G", "I"], "atoms_that_move_A": [["Ru", 2.36]], "Ru_at_the_top": {"height_A": 0.25, "neighbours_A": {"Ru": [2.4, 2.48, 2.54, 2.56, 2.75, 3.01, 3.02, 3.02]}, "next_atom_beyond_those_A": 3.2, "Voronoi_volume_A3": 16.9, "Bader_charge_e": 0.05}, "top_over_its_two_ends_eV": {"r²SCAN": [1.24, 1.15]}, "top_over_the_lowest_form_eV": {"r²SCAN": 1.53}}, {"hop": 6, "between_forms": ["one that isn't listed", "one that isn't listed"], "atoms_that_move_A": [["Ru", 2.42]], "Ru_at_the_top": {"height_A": 0.25, "neighbours_A": {"Ru": [2.4, 2.48, 2.55, 2.59, 2.74, 2.98, 3.04]}, "next_atom_beyond_those_A": 3.05, "Voronoi_volume_A3": 16.9, "Bader_charge_e": 0.03}, "top_over_the_lowest_form_eV": {"r²SCAN": 1.53}}, {"hop": 7, "between_forms": ["one that isn't listed", "I"], "atoms_that_move_A": [["Ru", 2.3]], "Ru_at_the_top": {"height_A": 0.91, "neighbours_A": {"Ru": [2.45, 2.52, 2.62, 2.71], "Ti": [2.49]}, "next_atom_beyond_those_A": 2.99, "Voronoi_volume_A3": 17.0, "Bader_charge_e": -0.14}, "top_over_the_lowest_form_eV": {"r²SCAN": 1.54}}, {"hop": 8, "between_forms": ["E", "D"], "atoms_that_move_A": [["Ru", 2.48]], "Ru_at_the_top": {"height_A": 1.44, "neighbours_A": {"Ru": [2.46, 2.48, 2.56, 2.61, 2.79, 2.83, 2.93, 3.03], "Ti": [2.92]}, "next_atom_beyond_those_A": 3.21, "Voronoi_volume_A3": 16.8, "Bader_charge_e": -0.03}, "top_over_its_two_ends_eV": {"r²SCAN": [1.37, 1.38]}, "top_over_the_lowest_form_eV": {"r²SCAN": 1.56}}], "lowest_route_along_[1-100]": {"hops_in_a_repeat": 20, "repeat_A": {"[1-100]": 4.68, "[11-2-6]": 0.0}, "highest_hop": 7, "migration_barrier_eV": {"r²SCAN": 1.54, "PBEsol": 1.55, "RPBE": 1.39}}, "lowest_route_along_[11-2-6]": {"hops_in_a_repeat": 21, "repeat_A": {"[1-100]": 2.34, "[11-2-6]": 4.47}, "highest_hop": 8, "migration_barrier_eV": {"r²SCAN": 1.56, "PBEsol": 1.57, "RPBE": 1.41}}}, {"defect": "Ti as an interstitial, or on a site beside an interstitial Ru atom", "not_calculated": "The learned potential put this defect's forms, and any routes that it found, over 1 eV above another's."}], "result": {"in the perfect crystal": {"carried_in_r²SCAN_by": "Ti in place of Ru, with one Ru vacancy", "activation_energy_eV": {"r²SCAN": 5.06, "PBEsol": 5.33, "RPBE": 4.73}}, "along [1-100]": {"carried_in_r²SCAN_by": "Ti in place of Ru, with one Ru vacancy", "activation_energy_eV": {"r²SCAN": 3.26, "PBEsol": 3.47, "RPBE": 3.03}}, "along [11-2-6]": {"carried_in_r²SCAN_by": "Ti in place of Ru, with one Ru vacancy", "activation_energy_eV": {"r²SCAN": 3.28, "PBEsol": 3.49, "RPBE": 3.05}}, "segregation_energy_eV_negative_if_bound": {"r²SCAN": -0.43, "PBEsol": -0.44, "RPBE": -0.39}, "easiest_top_over_the_lowest_state_in_the_perfect_crystal_eV": {"r²SCAN": 2.83, "PBEsol": 3.03, "RPBE": 2.64}, "easiest_direction_less_the_perfect_crystal_eV": {"r²SCAN": -1.8, "PBEsol": -1.85, "RPBE": -1.69}, "agreement": "The methods agree on the sign. In r²SCAN, PBEsol and RPBE the activation energy is lower along the boundary. They span 0.16 eV, or 9% of the largest.", "with_the_segregation_energy_counted": {"about": "That difference plus the segregation energy is the change in the activation energy of the flux of Ti, while it's dilute and in equilibrium with the perfect crystal. A strongly bound one soon fills its sites, and then gains less.", "easiest_direction_less_the_perfect_crystal_eV": {"r²SCAN": -2.23, "PBEsol": -2.29, "RPBE": -2.08}, "agreement": "The methods agree on the sign. In r²SCAN, PBEsol and RPBE that flux has a lower activation energy along the boundary. They span 0.21 eV, or 9% of the largest."}, "log10_rates": {"about": "The common logarithm of (kT/h) exp(−E/kT), per second, with that activation energy as E. The prefactor is assumed, and entropies and correlation are left out, so it may be off by a few powers of ten.", "at_100_C": {"easiest direction": {"r²SCAN": -31.1, "PBEsol": -34.0, "RPBE": -28.0, "spread": 6.0}, "perfect crystal": {"r²SCAN": -55.4, "PBEsol": -59.1, "RPBE": -51.0, "spread": 8.1}}, "at_400_C": {"easiest direction": {"r²SCAN": -11.3, "PBEsol": -12.8, "RPBE": -9.5, "spread": 3.3}, "perfect crystal": {"r²SCAN": -24.7, "PBEsol": -26.8, "RPBE": -22.3, "spread": 4.5}}}}, "structures": {"of": "Ti in place of Ru, with one Ru vacancy, at the boundary, relaxed in r²SCAN", "cell_A": [[9.3673, 0.0, 0.0], [-4.6836, 8.9433, 0.0], [0.0, 0.0, 25.8807]], "boundary_at_z_A": 12.94, "symbols": "Ru Ru Ru Ru Ru Ru Ru Ru Ru Ru Ru Ru Ru Ru Ru Ru Ru Ru Ru Ru Ru Ru Ru Ru Ru Ru Ru Ru Ru Ru Ru Ru Ru Ru Ru Ru Ru Ru Ru Ru Ru Ru Ru Ru Ru Ru Ru Ru Ru Ru Ru Ru Ru Ru Ru Ru Ru Ru Ru Ru Ru Ru Ru Ru Ru Ru Ru Ru Ru Ru Ru Ru Ru Ru Ru Ru Ru Ru Ru Ru Ru Ru Ru Ru Ru Ru Ru Ru Ru Ru Ru Ru Ru Ru Ru Ru Ru Ru Ru Ru Ru Ru Ru Ru Ru Ru Ru Ru Ru Ru Ru Ru Ru Ru Ru Ru Ru Ru Ru Ru Ru Ru Ru Ru Ru Ru Ru Ru Ru Ru Ru Ru Ru Ru Ru Ru Ru Ru Ru Ru Ru Ru Ru Ru Ru Ru Ru Ru Ru Ru Ru Ru Ru Ru Ru Ru Ru Ru Ti", "lowest_form_A": [[2.34, 2.52, 0.0], [1.03, 0.38, 0.72], [0.16, 2.82, 1.34], [3.35, 0.81, 1.94], [1.33, 0.81, 23.94], [-0.16, 2.82, 24.54], [3.65, 0.38, 25.16], [0.0, 6.99, 0.0], [-1.31, 4.85, 0.72], [-2.18, 7.29, 1.34], [1.01, 5.28, 1.94], [-1.01, 5.28, 23.94], [-2.5, 7.29, 24.54], [1.31, 4.85, 25.16], [7.02, 2.52, 0.0], [5.72, 0.38, 0.72], [4.84, 2.82, 1.34], [8.03, 0.81, 1.94], [6.02, 0.81, 23.94], [4.53, 2.82, 24.54], [8.33, 0.38, 25.16], [4.68, 6.99, 0.0], [3.38, 4.85, 0.72], [2.5, 7.29, 1.34], [5.69, 5.28, 1.94], [3.68, 5.28, 23.94], [2.18, 7.29, 24.54], [5.99, 4.85, 25.16], [2.49, 3.22, 2.61], [0.96, 1.19, 3.25], [0.18, 3.64, 3.89], [3.3, 1.61, 4.54], [2.51, 4.05, 5.19], [0.95, 2.02, 5.84], [2.5, -0.02, 6.47], [3.29, 2.42, 7.11], [0.16, 0.39, 7.76], [0.94, 2.83, 8.42], [2.49, 0.8, 9.05], [-1.4, 3.21, 9.71], [0.13, 1.22, 10.34], [0.97, 3.64, 11.0], [2.49, 1.6, 11.63], [0.04, 1.95, 12.94], [1.35, 4.1, 13.69], [2.24, 1.66, 14.27], [-0.97, 3.69, 14.91], [-0.12, 1.26, 15.55], [1.4, 3.29, 16.18], [2.19, 0.84, 16.81], [-0.94, 2.87, 17.47], [-0.15, 0.42, 18.13], [1.4, 2.45, 18.77], [2.18, 0.01, 19.4], [-0.95, 2.05, 20.04], [2.17, 4.08, 20.69], [1.39, 1.63, 21.34], [-0.18, 3.66, 21.99], [3.72, 1.2, 22.63], [2.19, 3.23, 23.27], [0.15, 7.69, 2.61], [-1.38, 5.66, 3.26], [-2.16, 8.12, 3.89], [0.95, 6.08, 4.54], [0.17, 8.52, 5.2], [-1.39, 6.49, 5.84], [0.16, 4.46, 6.48], [0.94, 6.89, 7.15], [-2.19, 4.84, 7.77], [-1.41, 7.3, 8.4], [0.14, 5.26, 9.08], [-3.76, 7.72, 9.71], [-2.22, 5.68, 10.33], [-1.41, 8.09, 10.96], [0.15, 6.18, 11.66], [-3.72, 8.56, 12.19], [-2.34, 6.49, 12.92], [-0.9, 8.57, 13.54], [-0.12, 6.15, 14.27], [-3.26, 8.16, 14.85], [-2.47, 5.73, 15.52], [-0.94, 7.76, 16.16], [-0.16, 5.31, 16.83], [-3.28, 7.34, 17.46], [-2.5, 4.89, 18.12], [-0.94, 6.93, 18.76], [-0.16, 4.49, 19.41], [-3.29, 6.52, 20.04], [-0.17, 8.55, 20.68], [-0.95, 6.1, 21.33], [-2.52, 8.13, 21.99], [1.38, 5.68, 22.63], [-0.15, 7.7, 23.27], [7.18, 3.22, 2.61], [5.65, 1.19, 3.26], [4.86, 3.65, 3.89], [7.98, 1.61, 4.55], [7.19, 4.05, 5.19], [5.63, 2.02, 5.84], [7.18, -0.02, 6.48], [7.97, 2.41, 7.12], [4.83, 0.38, 7.76], [5.61, 2.81, 8.42], [7.18, 0.78, 9.07], [3.3, 3.23, 9.71], [4.82, 1.19, 10.38], [5.62, 3.6, 10.98], [7.11, 1.56, 11.68], [3.36, 4.1, 12.24], [4.72, 1.96, 12.89], [5.98, 4.14, 13.6], [6.91, 1.7, 14.25], [3.71, 3.68, 14.88], [4.57, 1.25, 15.52], [6.08, 3.29, 16.17], [6.87, 0.84, 16.82], [3.75, 2.86, 17.47], [4.52, 0.42, 18.11], [6.08, 2.46, 18.76], [6.86, 0.01, 19.4], [3.73, 2.04, 20.04], [6.86, 4.08, 20.68], [6.07, 1.63, 21.34], [4.5, 3.66, 21.99], [8.4, 1.21, 22.63], [6.87, 3.23, 23.27], [4.83, 7.69, 2.61], [3.3, 5.66, 3.25], [2.52, 8.12, 3.89], [5.64, 6.08, 4.55], [4.85, 8.52, 5.19], [3.29, 6.49, 5.84], [4.84, 4.45, 6.48], [5.63, 6.89, 7.11], [2.5, 4.86, 7.76], [3.28, 7.3, 8.4], [4.84, 5.26, 9.06], [0.94, 7.72, 9.69], [2.47, 5.7, 10.34], [3.29, 8.11, 11.0], [4.84, 6.06, 11.62], [2.31, 6.49, 12.91], [3.67, 8.59, 13.68], [4.55, 6.17, 14.28], [1.38, 8.17, 14.87], [2.21, 5.74, 15.54], [3.76, 7.76, 16.19], [4.53, 5.31, 16.82], [1.4, 7.35, 17.44], [2.18, 4.9, 18.12], [3.74, 6.93, 18.77], [4.52, 4.48, 19.4], [1.39, 6.52, 20.04], [4.51, 8.55, 20.69], [3.73, 6.1, 21.33], [2.16, 8.13, 21.99], [6.06, 5.68, 22.63], [4.53, 7.7, 23.27], [-1.26, 4.08, 12.26]], "top_of_the_easiest_route_A": [[2.34, 2.52, 0.0], [1.03, 0.38, 0.72], [0.16, 2.82, 1.34], [3.35, 0.81, 1.94], [1.33, 0.81, 23.94], [-0.16, 2.82, 24.54], [3.65, 0.38, 25.16], [0.0, 6.99, 0.0], [-1.31, 4.85, 0.72], [-2.18, 7.29, 1.34], [1.01, 5.28, 1.94], [-1.01, 5.28, 23.94], [-2.5, 7.29, 24.54], [1.31, 4.85, 25.16], [7.02, 2.52, 0.0], [5.72, 0.38, 0.72], [4.84, 2.82, 1.34], [8.03, 0.81, 1.94], [6.02, 0.81, 23.94], [4.53, 2.82, 24.54], [8.33, 0.38, 25.16], [4.68, 6.99, 0.0], [3.38, 4.85, 0.72], [2.5, 7.29, 1.34], [5.69, 5.28, 1.94], [3.68, 5.28, 23.94], [2.18, 7.29, 24.54], [5.99, 4.85, 25.16], [2.5, 3.23, 2.61], [0.97, 1.21, 3.25], [0.19, 3.66, 3.89], [3.31, 1.64, 4.54], [2.53, 4.08, 5.19], [0.97, 2.05, 5.84], [2.52, 0.02, 6.48], [3.31, 2.47, 7.12], [0.18, 0.44, 7.76], [0.97, 2.87, 8.43], [2.52, 0.85, 9.05], [-1.36, 3.3, 9.72], [0.16, 1.25, 10.32], [0.98, 3.72, 10.99], [-1.29, 4.12, 12.26], [0.05, 1.93, 13.02], [1.33, 4.04, 13.66], [-0.98, 3.64, 14.9], [-0.18, 1.2, 15.58], [1.36, 3.24, 16.16], [2.16, 0.78, 16.76], [-0.97, 2.83, 17.48], [-0.18, 0.38, 18.12], [1.38, 2.41, 18.76], [2.16, -0.02, 19.38], [-0.97, 2.01, 20.05], [2.16, 4.04, 20.69], [1.38, 1.6, 21.33], [-0.19, 3.64, 21.99], [3.71, 1.19, 22.63], [2.19, 3.22, 23.27], [0.16, 7.7, 2.61], [-1.37, 5.68, 3.26], [-2.15, 8.14, 3.9], [0.96, 6.11, 4.54], [0.18, 8.55, 5.2], [-1.38, 6.52, 5.84], [0.18, 4.49, 6.48], [0.96, 6.93, 7.12], [-2.15, 4.9, 7.77], [-1.38, 7.36, 8.43], [0.19, 5.32, 9.05], [-3.73, 7.77, 9.68], [-2.19, 5.75, 10.36], [-1.38, 8.22, 11.04], [0.11, 6.19, 11.59], [-3.72, 8.56, 12.17], [-2.25, 6.58, 12.98], [-1.86, 9.58, 13.85], [-0.12, 6.09, 14.2], [-3.42, 8.01, 14.9], [-2.51, 5.68, 15.56], [-0.97, 7.71, 16.15], [-0.19, 5.26, 16.82], [-3.32, 7.29, 17.47], [-2.53, 4.85, 18.12], [-0.97, 6.9, 18.74], [-0.18, 4.45, 19.4], [-3.31, 6.48, 20.04], [-0.19, 8.52, 20.68], [-0.97, 6.08, 21.34], [-2.53, 8.11, 21.99], [1.37, 5.66, 22.63], [-0.16, 7.69, 23.27], [7.18, 3.23, 2.61], [5.65, 1.21, 3.25], [4.87, 3.66, 3.89], [7.99, 1.64, 4.54], [7.21, 4.08, 5.2], [5.65, 2.05, 5.84], [7.2, 0.02, 6.48], [8.0, 2.46, 7.12], [4.87, 0.43, 7.76], [5.65, 2.88, 8.41], [7.2, 0.84, 9.08], [3.33, 3.31, 9.7], [4.87, 1.26, 10.35], [5.72, 3.68, 10.98], [7.21, 1.66, 11.66], [3.46, 4.19, 12.27], [4.82, 2.04, 12.87], [5.99, 4.15, 13.64], [6.87, 1.61, 14.29], [3.6, 3.47, 14.8], [4.58, 1.22, 15.57], [6.07, 3.25, 16.19], [6.88, 0.8, 16.83], [3.71, 2.8, 17.46], [4.5, 0.38, 18.12], [6.06, 2.42, 18.77], [6.85, -0.03, 19.41], [3.72, 2.01, 20.04], [6.84, 4.05, 20.69], [6.06, 1.61, 21.34], [4.5, 3.64, 21.99], [8.4, 1.19, 22.63], [6.87, 3.22, 23.27], [4.84, 7.7, 2.61], [3.31, 5.68, 3.25], [2.53, 8.14, 3.89], [5.65, 6.11, 4.55], [4.86, 8.55, 5.19], [3.31, 6.53, 5.84], [4.87, 4.49, 6.48], [5.65, 6.93, 7.11], [2.52, 4.91, 7.76], [3.3, 7.35, 8.42], [4.87, 5.33, 9.06], [0.95, 7.77, 9.7], [2.5, 5.72, 10.36], [3.27, 8.15, 11.04], [4.88, 6.17, 11.59], [0.92, 8.57, 12.34], [2.25, 6.44, 13.0], [3.67, 8.52, 13.69], [4.45, 6.03, 14.26], [1.38, 8.08, 14.94], [2.18, 5.63, 15.55], [3.68, 7.68, 16.18], [4.49, 5.23, 16.8], [1.37, 7.28, 17.47], [2.16, 4.83, 18.12], [3.71, 6.87, 18.76], [4.5, 4.44, 19.4], [1.37, 6.48, 20.04], [4.5, 8.52, 20.69], [3.72, 6.08, 21.33], [2.15, 8.11, 21.99], [6.05, 5.66, 22.63], [4.53, 7.69, 23.27], [2.47, 1.77, 11.67]]}, "run_times": ["search for forms and paths on the learned potential PET-MAD, 16 runs (95 to 160 atoms): 2 to 3,744 s each on 8 vCPUs (AMD EPYC, Intel Xeon).", "search for forms and paths on the learned potential PET-MAD, 2 runs (159 to 161 atoms): 3,753 to 11,601 s each on 16 vCPUs (AMD EPYC).", "r²SCAN relaxations of forms, paths and saddles in the DFT code, 73 runs (159 to 160 atoms): 255 to 3,426 s each on 16 vCPUs (AMD EPYC, Intel Xeon).", "r²SCAN single point, with a search for lower electronic states, in the DFT code, 19 runs (159 to 160 atoms): 61 to 102 s each on one H100.", "r²SCAN single point, with a search for lower electronic states, in the DFT code (160 atoms): 4,505 s on 16 vCPUs (Intel Xeon Platinum 8259CL).", "PBEsol stresses of the perfect crystal, for its lattice, in the DFT code (2 atoms): 13 s on 16 vCPUs (AMD EPYC).", "PBEsol single point, with a search for lower electronic states, in the DFT code, 8 runs (159 to 160 atoms): 27 to 43 s each on one H100.", "RPBE stresses of the perfect crystal, for its lattice, in the DFT code (2 atoms): 13 s on 16 vCPUs (AMD EPYC).", "RPBE single point, with a search for lower electronic states, in the DFT code, 9 runs (159 to 160 atoms): 28 to 41 s each on one H100.", "PBEsol single point, with a search for lower electronic states, in the DFT code (160 atoms): 29 s on one H200.", "r²SCAN relaxations of forms, paths and saddles in the DFT code, 9 runs (95 to 96 atoms): 154 to 900 s each on 8 vCPUs (AMD EPYC).", "r²SCAN single point, with a search for lower electronic states, in the DFT code, 8 runs (95 to 96 atoms): 522 to 679 s each on 8 vCPUs (AMD EPYC).", "PBEsol single point, with a search for lower electronic states, in the DFT code, 4 runs (95 to 96 atoms): 238 to 292 s each on 8 vCPUs (AMD EPYC).", "RPBE single point, with a search for lower electronic states, in the DFT code, 4 runs (95 to 96 atoms): 251 to 328 s each on 8 vCPUs (AMD EPYC)."]}